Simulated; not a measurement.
{"formula": "CsRhF6", "space_group": "R-3", "property": "magnetic ordering temperature, exchange couplings and magnons", "method": {"name": "r²SCAN fit to collinear orders' energies, with a classical Monte Carlo", "program": "The DFT code and UppASD 6.0.2", "known_error": "On insulators in our tests, it came within a quarter of the measured ordering temperature for 8 of 17, and was mostly too high."}, "notes": ["These values belong to the calculated collinear order, which may well not be the real one, and another order would have others.", "The couplings are from the energies of collinear orders, with the relaxed crystal held. 16 runs were made, in cells of up to 32 atoms. The k-meshes have 36 to 81 points. The order's distortion, which is averaged out of the structure, is left out of these runs too. It lowers the calculated order, so the model can understate that order's stability and its ordering temperature.", "The model leaves out anisotropy, which can hold a collinear order against a small gain.", "The Curie–Weiss temperature is much rougher than an ordering temperature, and can have the wrong sign where couplings compete.", "A coupling's neighbours are the number of such pairs that an atom of its first site has, on average.", "With the same couplings, quantum spins S would have mean-field and Curie–Weiss temperatures (S + 1)/S times as large as these classical ones.", "The remaining notes are on the crystal's structure and ground state.", "r²SCAN can choose the wrong magnetic order, or give one to a crystal that really has none."], "caution": "Some of these results are doubtful; see the notes after them.", "values": {"neel_temperature_K": null, "mean_field_temperature_K": null, "curie_weiss_temperature_K": -8.8, "model_keeps_the_order": false, "magnon_bandwidth_meV": null, "mean_spins_with_what_they_induce_μB": {"Rh": 2.0}, "chief_couplings": [{"pair": "Rh–Rh", "distance_Å": 5.22, "neighbours": 6, "spins": "67% opposed", "J_meV": -0.37}, {"pair": "Rh–Rh", "distance_Å": 7.81, "neighbours": 6, "spins": "67% opposed", "J_meV": -0.01}]}, "structure": {"cell": {"a": 7.808, "c": 7.922}, "sites": [["Cs", "3a", 0, 0, 0], ["Rh", "3b", 0, 0, 0.5], ["F", "18f", 0.0466, 0.2144, 0.6364]], "relaxed_in": "r²SCAN", "starting_structure": "a guess, made by putting other elements into another crystal's structure, and relaxing or resizing it with learned potentials"}, "ground_state": {"method": "r²SCAN", "program": "dft", "energy_above_hull_meV_per_atom": 0, "magnetic_order": "antiferromagnetic"}, "notes_on_the_results": {"notes": ["They are fitted to E = −Σ J e·e over pairs of unit vectors, so a positive J favours parallel spins. There are 5 couplings, out to 9.4 Å, which take in those of longer bonds. Of the couplings, 3 are too small to tell from none, and taken as none. The fit misses the energies by 0.02 meV per spin, where those energies span 2.2 meV per spin. So large a misfit could hide weak couplings that matter, so the results are rough. One of the orders lies 0.67 meV per spin below the calculated order.", "All of one atom's couplings add up to: Rh +0.76 meV. In such a sum each counts as positive where it favours this order. In the model, parallel spins lie 1.5 meV per spin above this order, with the structure held.", "Cooled in UppASD, the model ends in another collinear order, 0.68 meV per spin below this order. That gain is 64.2% of the cooled state's energy. In that state the Rh–Rh pairs at 5.22 Å that are parallel in this order have a mean cosine of −1.00, and the Rh–Rh pairs at 7.81 Å that are opposed in this order have a mean cosine of +1.00.", "In a classical Monte Carlo (UppASD) the cooled state orders at 5.8 K, against 8.2 K in mean field. Since that state isn't the collinear order that was calculated, neither of its temperatures is given as a value.", "The remaining notes are on the crystal's structure and ground state.", "The pattern of the opposed spins is in doubt, since the order that was lowest in rougher runs seems to lack a change of structure by which the ground state gained.", "In its magnetic order, a distortion strains the crystal by up to 1.4% and shifts atoms by up to 0.05 Å, which is averaged out in the structure that is given.", "Without a U, the gap in r²SCAN of a compound with moments on an open d shell can be several times too narrow.", "The ground state leaves out spin–orbit coupling, which is strong on Rh, and can change or remove the moments, and with them the order and any gap."]}, "run_times": {"this_property": ["r²SCAN single point, 14 runs (spin-polarised): from 8 s (32 atoms, 49 k-points) to 41 s (32 atoms, 36 k-points) on 16 vCPUs (Intel Xeon), summing to 4.6 min.", "r²SCAN single point, 2 runs (16 atoms, 81 k-points, spin-polarised): 15 s each on 4 vCPUs (Intel Xeon).", "UppASD, classical Heisenberg Monte Carlo temperature scan with the model's ground state (2 spins and 12 couplings per cell, supercells of some thousands of spins): 19 s on 16 vCPUs (Intel Xeon).", "Together these used 81 vCPU-minutes."]}}